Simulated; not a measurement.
{"formula": "Ni6GeSe2", "space_group": "I4mm", "property": "Bader charges", "method": {"name": "r²SCAN, with Bader's analysis of the density", "program": "our DFT code", "known_error": "In our tests on over 100 crystals, our DFT code's and VASP's mean charges of an element differed by 0.01 e in the median, and by about 0.3 e at most, in perchlorates, where our DFT code's match a calculation with all the electrons."}, "notes": ["Sites are numbered by element in the order of the structure's list, and are given only where an element's atoms differ by 0.05 e or more.", "A Bader charge is not an oxidation state: in a salt it's usually smaller, and in an alloy it also counts how the atoms share the space.", "Our own script averages the atoms' charges, and gives any maximum of the density on a bond between two like atoms of a non-metal or metalloid to those atoms.", "Electrons between the atoms, as in an electride, count as an atom's unless the density has a maximum there."], "caution": "The crystal's structure or ground state is in some doubt; see the notes after the results.", "structure": {"cell": {"a": 3.584, "c": 18.338}, "sites": [["Ni", "2a", 0, 0, 0], ["Ni", "2a", 0, 0, 0.2989], ["Ni", "4b", 0, 0.5, 0.0944], ["Ni", "4b", 0, 0.5, 0.405], ["Ge", "2a", 0, 0, 0.4984], ["Se", "2a", 0, 0, 0.1742], ["Se", "2a", 0, 0, 0.8169]], "relaxed_in": "r²SCAN", "starting_structure": "a guess, made by putting other elements into a known structure and scaling its cell"}, "values": {"mean_charges_e": {"Ni": 0.11, "Ge": 0.21, "Se": -0.43}, "charges_of_unlike_sites_e": {"Ni1": -0.06, "Ni2": 0.33, "Ni3": 0.13, "Ni4": 0.06, "Se1": -0.4, "Se2": -0.45}, "mean_basin_volumes_Å3": {"Ni": 10.8, "Ge": 12.5, "Se": 20.1}}, "ground_state": {"method": "r²SCAN", "program": "our DFT code", "energy_above_hull_meV_per_atom": 53, "magnetic_order": "ferrimagnetic", "kind_of_order_is_decided_in_this_method": false}, "notes_on_the_results": {"notes": ["The remaining notes are on the crystal's structure and ground state.", "The magnetic order is undecided, since the lowest states are too close to rank with confidence. DFT often gives a metal weak moments that the real one lacks, so this one's may not be real."]}, "run_times": {"this_property": ["Our DFT code, r²SCAN single point with Bader charges (18 atoms, 400 k-points, spin-polarised): 6.6 min on 16 vCPUs (AMD EPYC)."]}}